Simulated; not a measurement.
{"property": "nucleation of a metal on a surface: a small cluster, flat against heaped", "metal": "Cu", "atoms": 5, "substrate": "β-Si₃N₄(10-10) with 4.5 NH₂ and 4.5 NH per nm²", "series": ["Cu clusters on β-Si₃N₄(10-10) with 4.5 NH₂ and 4.5 NH per nm², by the number of atoms", "Clusters of 5 atoms on β-Si₃N₄(10-10) with 4.5 NH₂ and 4.5 NH per nm², by the metal", "Clusters of 5 Cu atoms, by the substrate"], "slab": "The slab was cut from the bulk crystal, with six planes of Si. Its lowest layers are held at the bulk's places, and their cut bonds are capped with H. Its top was annealed with the learned potential PET-MAD-S 1.6, and r²SCAN+rVV10 then chose among several forms. Its cell has 120 atoms.", "method": "Plane-wave PAW DFT, with a dipole correction, a 2×2 k-mesh and 0.03 eV of Gaussian smearing, from which the energies are extrapolated to none. r²SCAN+rVV10 (cutoff 510 eV) chose the structures. PBEsol (510 eV) and rev-vdW-DF2 (510 eV) relaxed those again wherever they give a value, with no wider search. All are on r²SCAN+rVV10's lattice. In the DFT code each final energy had a search for lower electronic states with collinear spins, which doesn't try every magnetic order. There is no spin–orbit, zero-point or thermal term, and no vibrations were calculated. The free atom is in each method's lowest state, which needn't be the real atom's.", "search": "The learned potentials PET-MAD-S v1.6.0 and PET-OMat-S v1.0.0 (with D3) and a third one relaxed 470 random, grown and altered starts, and any that split or came within 4.3 Å of its periodic image was dropped. r²SCAN+rVV10 at 450 eV on a 1×1 k-mesh shifted off Γ began to relax 23 of their low structures, and went on with 7, of which 4 had the full settings. A potential also chose some of the relaxations' steps, but every structure here ends on DFT's own forces (at most 0.06 eV/Å, or 0.08 in the other relaxed methods).", "definitions": "A cluster is heaped if an atom sits on top of others, or stands over 1.2 Å above one and clearly further from the slab, so an upright one counts. Any other is called flat, and can be tilted, puckered or even three-dimensional. Either may be a saddle. One under which a bond of the slab has parted counts apart, as reacted. Reactions, alloying and defects weren't searched for. But for their difference, the energies are of the lower of flat and heaped, and a positive binding is a gain.", "known_errors": "This method missed our own marks against measurements. In r²SCAN+rVV10, dimers' binding on metals had a median error of 47% (0.09 eV; always guessing the measured median gives 34%), too strong in 6 of 14, with the right sign in 10 of 11 changes over 0.1 eV. Lone atoms' binding, nearly all on metals, had a median error of 26% (0.53 eV; always guessing the measured median gives 15%), too strong in 21 of 26, with the right sign in 48 of 62 changes over 0.1 eV. Whether the flat cluster of six is the lower gave the observed wetting in 50 of 59 pairs, and wrongly said 'wets' in 9 and 'does not wet' in 0, while guessing that metals alone are wetted gets 50. No nitride, silica or passivated face was among these. A search of twice the effort from another seed, on 25 random pairs of this sort, ended over 0.1 eV lower for 8 of 129 structures and as much higher for 1 (by at most 1.2 eV, or 11% of that one's binding against free atoms). It found 6 forms that the first hadn't, and missed 3. With a denser mesh (and a metal one layer thicker) or a wider sheet, the binding per atom of 12 clusters of four against free atoms moved by at most 0.09 eV (2%). Heaped less flat moved by at most 0.11 eV (10% of its mean size), but for one case whose new search missed the lowest heap, by 2.0 eV.", "doubts": ["Some of these results are doubtful; see the notes after them."], "energies_eV": {"heaped less flat, for the whole cluster (positive if flat is lower)": {"r²SCAN+rVV10": -0.15, "PBEsol": -0.22, "rev-vdW-DF2": -0.08}, "binding per atom, against lone adatoms": {"r²SCAN+rVV10": 1.3, "PBEsol": 1.42, "rev-vdW-DF2": 1.21}, "binding of the last atom, against a lone adatom": {"r²SCAN+rVV10": 1.67, "PBEsol": 1.89, "rev-vdW-DF2": 1.23}, "energy per atom over the bulk metal": {"r²SCAN+rVV10": 1.57, "PBEsol": 1.51, "rev-vdW-DF2": 1.36}, "binding per atom, against free atoms": {"r²SCAN+rVV10": 2.56, "PBEsol": 2.56, "rev-vdW-DF2": 2.24}, "binding against two clusters, of 3 and 2 atoms": {"r²SCAN+rVV10": 1.41, "PBEsol": 1.48, "rev-vdW-DF2": 1.05}}, "agreement_on_the_sign": {"heaped less flat, for the whole cluster (positive if flat is lower)": "all 3 methods agree", "binding per atom, against lone adatoms": "all 3 methods agree"}, "structures_in_r²SCAN+rVV10": {"surface_cell_ang": [[11.56, 0.0], [-1.57, 11.45]], "flat": {"shape": "planar", "raised_atoms": 0, "distances_between_neighbours_ang": [2.31, 2.32, 2.34, 2.34, 2.34, 2.35, 2.38], "each_atom's_nearest_in_the_slab_ang": ["N 1.97", "H 2.43", "H 2.38", "N 2.01", "N 2.02"], "heights_over_the_clean_slab's_highest_atom_but_H_ang": [0.75, 1.17, 1.09, 0.64, 0.6], "largest_move_of_a_slab_atom_but_H_ang": 0.22, "bader_charge_e": -0.12, "atoms'_Hirshfeld_moments_muB": [0.2, 0.2, 0.2, 0.2, 0.0], "moment_of_the_cell_muB": 1.0, "highest_filled_and_lowest_empty_level_on_the_mesh_from_the_vacuum_eV": [-3.32, -2.71], "binding_within_the_cluster_lifted_off_and_frozen_eV": 9.24, "binding_of_that_frozen_cluster_to_the_slab_eV": 3.44, "distance_to_its_periodic_image_ang": 7.3, "atoms_from_its_middle_ang": ["Cu -1.18 -2.10 -0.10", "Cu 0.97 -1.37 0.32", "Cu -0.78 0.18 0.24", "Cu 1.41 0.87 -0.21", "Cu -0.41 2.41 -0.25"], "nearest_slab_atoms_ang": ["N -2.52 -3.36 -0.82", "N 2.63 2.35 -0.80", "N 0.22 4.25 -0.82", "H -1.14 0.24 -2.11", "H 0.85 -1.52 -2.11", "H 2.28 3.16 -0.31", "H -0.57 4.86 -0.57", "H -3.45 -3.02 -0.53", "H -2.38 -4.30 -0.47", "H 3.57 2.14 -0.48", "H 3.79 -0.08 -0.45", "H 1.02 4.64 -0.33", "H -0.17 -4.63 -0.24", "H -3.97 -1.01 -0.32", "Si -2.42 -3.25 -2.58", "N 1.53 1.30 -3.25", "Si 2.60 2.47 -2.58", "N -0.67 3.21 -3.26", "Si 0.38 4.39 -2.58", "N -0.79 -3.60 -3.03", "H -3.06 1.91 -2.21", "N 4.64 0.26 -0.88", "N -1.17 0.41 -3.12"]}, "heaped": {"shape": "three-dimensional", "raised_atoms": 2, "distances_between_neighbours_ang": [2.26, 2.36, 2.38, 2.38, 2.39, 2.39, 2.42, 2.43, 2.47], "each_atom's_nearest_in_the_slab_ang": ["N 1.99", "N 1.97", "N 2.01", "H 3.45", "H 2.28"], "heights_over_the_clean_slab's_highest_atom_but_H_ang": [0.87, -0.41, 0.74, 1.83, 0.98], "largest_move_of_a_slab_atom_but_H_ang": 0.29, "bader_charge_e": -0.11, "atoms'_Hirshfeld_moments_muB": [0.2, 0.1, 0.2, 0.2, 0.1], "moment_of_the_cell_muB": 1.0, "highest_filled_and_lowest_empty_level_on_the_mesh_from_the_vacuum_eV": [-3.3, -2.84], "binding_within_the_cluster_lifted_off_and_frozen_eV": 9.18, "binding_of_that_frozen_cluster_to_the_slab_eV": 3.64, "distance_to_its_periodic_image_ang": 9.3, "atoms_from_its_middle_ang": ["Cu -1.31 -1.43 0.07", "Cu 0.42 -0.42 -1.21", "Cu 1.23 1.51 -0.06", "Cu 0.71 -0.59 1.02", "Cu -1.04 0.93 0.18"], "nearest_slab_atoms_ang": ["N 1.02 -0.97 -3.01", "N -2.55 -2.76 -0.74", "N 2.44 2.96 -0.75", "H -1.34 0.94 -2.08", "H 1.73 -1.64 -2.67", "H 2.06 3.82 -0.37", "H -2.23 -3.68 -0.43", "H -3.49 -2.55 -0.42", "H 3.36 2.79 -0.36", "H 3.65 0.48 -0.42", "H -0.25 3.83 -0.44", "H -0.10 -3.92 -0.25", "N -1.21 0.96 -3.10", "H -4.00 -0.48 -0.27", "Si 2.01 0.31 -3.70", "Si -2.48 -2.67 -2.49", "Si 2.52 3.05 -2.52", "N 1.46 1.88 -3.24", "Si 0.02 -2.00 -4.05"]}}, "lone_adatom": {"binding_against_the_free_atom_eV": {"r²SCAN+rVV10": 1.27, "PBEsol": 1.14, "rev-vdW-DF2": 1.03}, "in_r²SCAN+rVV10": {"each_atom's_nearest_in_the_slab_ang": ["N 1.97"], "heights_over_the_clean_slab's_highest_atom_but_H_ang": [0.58], "largest_move_of_a_slab_atom_but_H_ang": 0.31, "bader_charge_e": -0.07, "atoms'_Hirshfeld_moments_muB": [0.7], "moment_of_the_cell_muB": 1.0, "highest_filled_and_lowest_empty_level_on_the_mesh_from_the_vacuum_eV": [-3.38, -1.89]}}, "free_atom's_unpaired_electrons": {"r²SCAN+rVV10": 1.0, "PBEsol": 1.0, "rev-vdW-DF2": 1.0, "HSE06+D3(BJ)": 1.0}, "bulk_metal_cohesive_energy_eV": {"r²SCAN+rVV10": 4.14, "PBEsol": 4.08, "rev-vdW-DF2": 3.6}, "clean_slab_in_r²SCAN+rVV10": {"band_edges_from_the_vacuum_on_a_2x2_mesh_through_Gamma_eV": [-4.8, -0.71]}, "other_runs": "Those of the lone adatom, the clean slab and the other references are in this pair's record of two atoms, and each smaller cluster's in its own.", "notes_on_the_results": {"doubts": ["Under the lone adatom, a slab atom over 4.5 Å away moved by 1.2 Å, so its energy may include a change of the surface itself.", "Under the flat cluster of 4, a slab atom over 4.5 Å away moved by 1.2 Å, so its energy may include a change of the surface itself.", "Under the heaped cluster of 4, a slab atom over 4.5 Å away moved by 1.2 Å, so its energy may include a change of the surface itself.", "An atom of the heaped cluster of 4 lies 0.7 Å below the slab's highest atom but H, and so in the surface or a hollow of it."]}, "run_times": ["relaxations with a learned potential, and not DFT, 5 runs (125 atoms): 1 to 40 s each on one shared H100.", "search for a cluster's structures on the learned potential PET-MAD-S v1.6.0 (125 atoms): 856 s on 8 vCPUs (AMD EPYC).", "search for a cluster's structures on the learned potential PET-OMat-S v1.0.0 (125 atoms): 676 s on 8 vCPUs (Intel Xeon).", "r²SCAN+rVV10 points of a first look at a cluster, in the DFT code, 13 runs (125 atoms): 65 to 181 s each on 8 vCPUs (AMD EPYC, Intel Xeon).", "r²SCAN+rVV10 points of a first look at a cluster (first steps chosen on PET-MAD-S v1.6.0, corrected to them), in the DFT code, 6 runs (125 atoms): 102 to 293 s each on 8 vCPUs (AMD EPYC, Intel Xeon).", "r²SCAN+rVV10 points of a first look at a cluster (first steps chosen on PET-OMat-S v1.0.0, corrected to them), in the DFT code, 4 runs (125 atoms): 87 to 193 s each on 8 vCPUs (AMD EPYC, Intel Xeon).", "r²SCAN+rVV10 points that relax a cluster, in the DFT code, 3 runs (125 atoms): 105 to 382 s each on 8 vCPUs (AMD EPYC, Intel Xeon).", "r²SCAN+rVV10 points that relax a cluster (first steps chosen on PET-MAD-S v1.6.0, corrected to them), in the DFT code, 3 runs (125 atoms): 197 to 214 s each on 8 vCPUs (AMD EPYC, Intel Xeon).", "r²SCAN+rVV10 points that relax a cluster (first steps chosen on PET-OMat-S v1.0.0, corrected to them), in the DFT code (125 atoms): 224 s on 8 vCPUs (AMD EPYC).", "r²SCAN+rVV10 points that relax a cluster, with the search for lower states, in the DFT code, 2 runs (125 atoms): 539 to 690 s each on 16 vCPUs (AMD EPYC, Intel Xeon).", "r²SCAN+rVV10 points that relax a cluster, with the search for lower states (first steps chosen on PET-OMat-S v1.0.0, corrected to them), in the DFT code (125 atoms): 498 s on 16 vCPUs (AMD EPYC).", "r²SCAN+rVV10 points that relax a cluster, with the search for lower states (first steps chosen on PET-MAD-S v1.6.0, corrected to them), in the DFT code (125 atoms): 429 s on 16 vCPUs (Intel Xeon).", "PBEsol points that relax a cluster, with the search for lower states, in the DFT code (125 atoms): 484 s on 16 vCPUs (AMD EPYC).", "rev-vdW-DF2 points that relax a cluster, with the search for lower states, in the DFT code (125 atoms): 342 s on 16 vCPUs (AMD EPYC).", "r²SCAN+rVV10 single points of a cluster lifted off its slab, with the search for lower states, in the DFT code, 2 runs (5 atoms): 52 to 106 s each on 8 vCPUs (AMD EPYC).", "PBEsol points that relax a cluster, with the search for lower states (first steps chosen on PET-OMat-S v1.0.0, corrected to them), in the DFT code (125 atoms): 515 s on 16 vCPUs (AMD EPYC).", "rev-vdW-DF2 points that relax a cluster, with the search for lower states (first steps chosen on PET-OMat-S v1.0.0, corrected to them), in the DFT code (125 atoms): 522 s on 16 vCPUs (AMD EPYC)."]}